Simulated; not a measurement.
{"property": "wetting of a surface by a metal: the energies of its first pseudomorphic layers", "metal": "Ti", "substrate": "Os(0001)", "series": ["Whole layers on Os(0001), by the metal", "Whole layers of Ti, by the substrate"], "slab": "The slab was cut from the bulk crystal, and its lowest 2 atoms are held. Its cell has 8 atoms.", "method": "Plane-wave PAW DFT, with a dipole correction, a 17×17 k-mesh and 0.15 eV of Gaussian smearing, from which the energies are extrapolated to none. r²SCAN+rVV10 (cutoff 570 eV) chose the structures. PBEsol (420 eV), rev-vdW-DF2 (420 eV) and RPBE (420 eV) relaxed those again wherever they give a value, with no wider search. Each of these has its own lattice constant, with r²SCAN+rVV10's c/a. In the DFT code each final energy had a search for lower electronic states with collinear spins, which doesn't try every magnetic order. There is no spin–orbit, zero-point or thermal term, and no vibrations were calculated. The free atom is in each method's lowest state, which needn't be the real atom's.", "search": "Each layer has one atom in the face's smallest cell. It was relaxed from each deep hollow of the best stack so far. Each method then relaxed the best again from a shifted start with no symmetry, while the other places may be saddles. The buried layer began as the first, with its atom and the substrate's top one swapped. The face's smallest cell allows nothing with a longer period, such as a slightly denser or looser layer, a dislocation, a ripple, or an alloy or antiferromagnetic order within a layer, any of which could lie lower. The clean face is unreconstructed too, which favours wetting where the real one reconstructs.", "definitions": "A layer's energy is the best stack's with it less the best without it, for each atom, over the unstrained bulk metal. If the first is negative, a whole layer is lower than large islands on this bare surface, so the metal wets it in equilibrium. If it's positive, this pseudomorphic layer alone doesn't wet.", "known_errors": "This method missed our own mark against measurements. In r²SCAN+rVV10 the first layer's sign gave the observed growth in 29 of 35 pairs, and wrongly said 'wets' in 1 and 'does not wet' in 5, while guessing that metals alone are wetted gets 29. Most of the latter misses are cobalt's. Real growth needn't be in equilibrium, and no nitride or carbide was among those pairs. On twelve of their own faces, metals' layers, which should be zero, were within 0.04 eV of it (about 1% of their cohesive energies). The smallest cell can hold a layer that isn't stable. Growing a stack layer by layer can miss a lower one. ", "layers'_energies_over_the_bulk_metal_eV": {"layer 1": {"r²SCAN+rVV10": -0.51, "PBEsol": -0.48, "rev-vdW-DF2": -0.48, "RPBE": -0.37}, "layer 2": {"r²SCAN+rVV10": 0.07, "PBEsol": 0.03, "rev-vdW-DF2": 0.02, "RPBE": 0.09}, "layer 3": {"r²SCAN+rVV10": 0.18, "PBEsol": 0.15, "rev-vdW-DF2": 0.14, "RPBE": 0.16}}, "agreement_on_the_sign": {"layer 1": "all 4 methods agree", "layer 2": "too close to tell, as a value is within 0.04 eV of zero", "layer 3": "all 4 methods agree"}, "first_layer's_change_of_the_surface_energy_J_per_m2": {"r²SCAN+rVV10": -1.27, "PBEsol": -1.2, "rev-vdW-DF2": -1.19, "RPBE": -0.9}, "first_layer's_binding_against_free_atoms_eV": {"r²SCAN+rVV10": 5.39, "PBEsol": 6.31, "rev-vdW-DF2": 5.87, "RPBE": 5.18}, "first_layer_buried_under_the_substrate's_top_layer_over_lying_on_it_eV": {"r²SCAN+rVV10": -0.24, "PBEsol": -0.19, "rev-vdW-DF2": -0.24, "RPBE": -0.28}, "free_atom's_unpaired_electrons": {"r²SCAN+rVV10": 4.0, "PBEsol": 4.0, "rev-vdW-DF2": 3.5, "RPBE": 3.7}, "bulk_metal_cohesive_energy_eV": {"r²SCAN+rVV10": 4.88, "PBEsol": 5.82, "rev-vdW-DF2": 5.38, "RPBE": 4.81}, "in_r²SCAN+rVV10": {"surface_cell_ang": [[2.731, 0.0], [1.365, 2.365]], "bulk_metal": "hcp, with a = 2.928 Å and c = 4.625 Å", "principal_strains_of_the_layers_percent": {"against its own hcp (0001)": [-6.7, -6.7]}, "clean_slab": {"work_function_eV": 5.43}, "with 1 layer": {"neighbours_beneath_from_the_first_layer_up": ["2 Os at 2.63 Å"], "top_layer's_other_places_over_this_one_eV": {"3 Os at 2.80 Å": 0.1}, "bader_charges_from_the_first_layer_up_e": [0.51], "Hirshfeld_moments_from_the_first_layer_up_muB": [0.95], "top_layer's_d_band_centre_within_-10_to_8_eV_of_the_Fermi_level_eV": 1.22, "work_function_eV": 4.41, "atoms_ang": ["Os 0.000 0.000 2.000", "Os 2.731 1.577 4.155", "Os -0.001 0.001 6.298", "Os 2.730 1.577 8.466", "Os -0.001 0.001 10.616", "Os 2.730 1.577 12.774", "Os 0.008 -0.004 14.914", "Os 2.738 1.573 17.067", "Ti 3.527 2.694 19.306"]}, "with 2 layers": {"neighbours_beneath_from_the_first_layer_up": ["2 Os at 2.65 Å", "2 Ti at 2.80 Å and 1 Ti at 2.85 Å"], "top_layer's_other_places_over_this_one_eV": {"2 Ti at 2.81 Å and 1 Ti at 2.83 Å": 0.01}, "Hirshfeld_moments_from_the_first_layer_up_muB": [0.1, -1.05], "top_layer's_d_band_centre_within_-10_to_8_eV_of_the_Fermi_level_eV": 1.35, "work_function_eV": 4.37, "atoms_ang": ["Os 0.000 0.000 2.000", "Os 2.731 1.577 4.155", "Os 0.000 0.000 6.298", "Os 2.730 1.578 8.465", "Os -0.004 0.003 10.615", "Os 2.729 1.578 12.775", "Os 0.007 -0.003 14.915", "Os 2.744 1.570 17.061", "Ti 3.561 2.675 19.329", "Ti 4.882 3.490 21.663"]}, "with 3 layers": {"neighbours_beneath_from_the_first_layer_up": ["2 Os at 2.65 Å", "2 Ti at 2.88 Å and 1 Ti at 2.95 Å", "2 Ti at 2.88 Å and 1 Ti at 2.89 Å, and straight above Ti at a depth of 4.85 Å"], "top_layer's_other_places_over_this_one_eV": {"1 Ti at 2.88 Å and 2 Ti at 2.89 Å": 0.02}, "Hirshfeld_moments_from_the_first_layer_up_muB": [-0.01, 0.03, -1.06], "top_layer's_d_band_centre_within_-10_to_8_eV_of_the_Fermi_level_eV": 1.33, "work_function_eV": 4.41, "atoms_ang": ["Os 0.000 0.000 2.000", "Os 2.731 1.577 4.155", "Os 0.000 0.000 6.298", "Os 2.731 1.576 8.465", "Os -0.001 0.000 10.614", "Os 2.732 1.575 12.775", "Os 0.009 -0.006 14.916", "Os 2.743 1.569 17.059", "Ti 3.552 2.678 19.331", "Ti 4.844 3.509 21.770", "Ti 7.587 5.078 24.180"]}, "with the buried layer": {"top_atoms_ang": ["Os 2.732 1.576 12.758", "Os 0.003 -0.002 14.903", "Ti 2.691 1.599 17.159", "Os 3.325 2.810 19.173"]}}, "run_times": ["r²SCAN+rVV10 relaxation of a bulk metal in the DFT code, 2 runs (2 atoms): 18 s each on 8 vCPUs (AMD EPYC).", "r²SCAN+rVV10 relaxation of a clean slab (8 atoms): 87 s on 16 vCPUs (AMD EPYC).", "r²SCAN+rVV10 relaxation of whole layers, with the search for lower states, in the DFT code, 8 runs (9 to 11 atoms): 294 to 1,322 s each on 8 vCPUs (AMD EPYC).", "r²SCAN+rVV10 relaxation of whole layers from a shifted start, with no symmetry, in the DFT code, 4 runs (9 to 11 atoms): 145 to 259 s each on 8 vCPUs (AMD EPYC).", "PBEsol relaxation of a bulk metal in the DFT code, 2 runs (2 atoms): 9 s each on 8 vCPUs (AMD EPYC).", "PBEsol relaxation of a clean slab (8 atoms): 6 s on 16 vCPUs (AMD EPYC).", "PBEsol relaxation of whole layers, with the search for lower states, in the DFT code, 4 runs (9 to 11 atoms): 123 to 582 s each on 8 vCPUs (AMD EPYC).", "PBEsol relaxation of whole layers from a shifted start, with no symmetry, in the DFT code, 4 runs (9 to 11 atoms): 61 to 563 s each on 8 vCPUs (AMD EPYC).", "rev-vdW-DF2 relaxation of a bulk metal in the DFT code, 2 runs (2 atoms): 9 to 17 s each on 8 vCPUs (AMD EPYC).", "rev-vdW-DF2 relaxation of a clean slab (8 atoms): 6 s on 16 vCPUs (AMD EPYC).", "rev-vdW-DF2 relaxation of whole layers, with the search for lower states, in the DFT code, 4 runs (9 to 11 atoms): 98 to 612 s each on 8 vCPUs (AMD EPYC).", "rev-vdW-DF2 relaxation of whole layers from a shifted start, with no symmetry, in the DFT code, 4 runs (9 to 11 atoms): 50 to 93 s each on 8 vCPUs (AMD EPYC).", "RPBE relaxation of a bulk metal in the DFT code, 2 runs (2 atoms): 9 s each on 8 vCPUs (AMD EPYC).", "RPBE relaxation of a clean slab (8 atoms): 6 s on 16 vCPUs (AMD EPYC).", "RPBE relaxation of whole layers, with the search for lower states, in the DFT code, 4 runs (9 to 11 atoms): 144 to 499 s each on 8 vCPUs (AMD EPYC).", "RPBE relaxation of whole layers from a shifted start, with no symmetry, in the DFT code, 4 runs (9 to 11 atoms): 72 to 187 s each on 8 vCPUs (AMD EPYC).", "r²SCAN+rVV10 single point of a clean slab, with the search for lower states, in the DFT code (8 atoms): 70 s on 16 vCPUs (AMD EPYC).", "r²SCAN+rVV10 states of a free atom in the DFT code (1 atoms): 54 s on 8 vCPUs (AMD EPYC).", "PBEsol single point of a clean slab, with the search for lower states, in the DFT code (8 atoms): 37 s on 16 vCPUs (AMD EPYC).", "PBEsol states of a free atom in the DFT code (1 atoms): 24 s on 8 vCPUs (AMD EPYC).", "rev-vdW-DF2 single point of a clean slab, with the search for lower states, in the DFT code (8 atoms): 38 s on 16 vCPUs (AMD EPYC).", "rev-vdW-DF2 states of a free atom in the DFT code (1 atoms): 72 s on 8 vCPUs (AMD EPYC).", "RPBE single point of a clean slab, with the search for lower states, in the DFT code (8 atoms): 37 s on 16 vCPUs (AMD EPYC).", "RPBE states of a free atom in the DFT code (1 atoms): 65 s on 8 vCPUs (AMD EPYC)."]}